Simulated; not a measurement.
{"formula": "FrGeH3", "space_group": "Pmn2_1", "property": "Bader charges", "method": {"name": "r²SCAN+rVV10, with Bader's analysis of the density", "program": "our DFT code", "known_error": "In our tests on over 100 crystals, our DFT code's and VASP's mean charges of an element differed by 0.01 e in the median, and by about 0.3 e at most, in perchlorates, where our DFT code's match a calculation with all the electrons."}, "notes": ["A Bader charge is not an oxidation state: in a salt it's usually smaller, and in an alloy it also counts how the atoms share the space.", "Our own script averages the atoms' charges, and gives any maximum of the density on a bond between two like atoms of a non-metal or metalloid to those atoms.", "The values leave out spin–orbit coupling.", "The remaining notes are on the crystal's structure and ground state.", "Nearly all the compounds of Fr from which the hull is built are copies of like elements' compounds, so a missing competing phase is likelier than usual.", "The gap in r²SCAN+rVV10 is typically 20 to 30% too narrow, by our tests."], "caution": "The crystal's structure or ground state is in some doubt; see the notes after the results.", "values": {"mean_charges_e": {"Fr": 0.82, "Ge": 0.51, "H": -0.44}, "mean_basin_volumes_Å3": {"Fr": 42.4, "Ge": 25.1, "H": 10.7}}, "structure": {"cell": {"a": 6.584, "b": 4.661, "c": 6.496}, "sites": [["Fr", "2a", 0, 0.0014, 0], ["Ge", "2a", 0, 0.5252, 0.5062], ["H", "2a", 0, 0.1814, 0.5094], ["H", "4b", 0.1742, 0.5305, 0.3335]], "relaxed_in": "r²SCAN+rVV10", "starting_structure": "a guess, made by putting other elements into another crystal's structure, with its cell estimated from like compounds, by learned potentials and a fit to DFT's volumes"}, "ground_state": {"method": "r²SCAN+rVV10", "program": "our DFT code", "energy_above_hull_meV_per_atom": 0, "magnetic_order": "none"}, "notes_on_the_results": {"notes": ["The remaining notes are on the crystal's structure and ground state.", "The crystal's relaxation moved far from the starting structure."]}, "run_times": {"this_property": ["Our DFT code, r²SCAN+rVV10 single point with Bader charges (10 atoms, 200 k-points): 28 s on 4 vCPUs (Intel Xeon)."]}}